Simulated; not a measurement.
{"formula": "Ra2NbF8", "space_group": "Cm", "property": "altermagnetism and spin splitting", "method": {"name": "r²SCAN", "program": "dft", "known_error": "Its classing of a given order agreed with a second analysis for all 137 antiferromagnets in our tests, so it is as sure as the calculated order and structure."}, "notes": ["In the calculated order, spins are opposed in all of the Nb–Nb pairs at 4.26 Å and in none at 5.33 Å. The real crystal's pattern can be another.", "The values leave out spin–orbit coupling.", "The remaining notes are on the crystal's structure and ground state.", "Nearly all the compounds of Ra from which the hull is built are copies of like elements' compounds, so a missing competing phase is likelier than usual.", "r²SCAN can choose the wrong magnetic order, or give one to a crystal that really has none."], "caution": "The crystal's structure or ground state is in some doubt; see the notes after the results.", "structure": {"cell": {"a": 6.443, "b": 16.101, "c": 4.264, "beta": 124.68}, "sites": [["Ra", "4b", 0, 0.163, 0], ["Nb", "2a", 0.4902, 0, 0.0455], ["F", "2a", 0.1806, 0, 1.0545], ["F", "2a", 0.6034, 0, 0.6639], ["F", "4b", -0.0005, 0.2677, 0.4942], ["F", "4b", 0.2685, 0.4178, 0.3134], ["F", "4b", 0.2954, 0.1002, 0.7405]], "relaxed_in": "r²SCAN", "starting_structure": "a guess, made by putting other elements into another crystal's structure, with its cell estimated from like compounds, by learned potentials and a fit to DFT's volumes"}, "values": {"is_altermagnet": false, "largest_spin_moment_within_a_sphere_μB": 0.49}, "ground_state": {"method": "r²SCAN", "program": "dft", "energy_above_hull_meV_per_atom": 15, "magnetic_order": "antiferromagnetic"}, "notes_on_the_results": {"notes": ["It isn't an altermagnet, since a translation takes one spin's atoms to the other's, which makes the two spins' bands the same at every k-point. None of the orders that were searched is one.", "The remaining notes are on the crystal's structure and ground state.", "Without a U, the gap in r²SCAN of a compound with moments on an open d shell can be several times too narrow."]}}